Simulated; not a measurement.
{"material": "Ibam SiS₂(100) on R-3m YOF(0001)", "family": "junctions of semiconductors and insulators", "design": {"substrate": "YOF", "film": "SiS2", "fit": 1}, "method": "One abrupt interface between two stoichiometric slabs in vacuum, at 0 K, with the film strained to the substrate. Indices are on the axes of each space group's standard setting. Each crystal was relaxed beforehand in r²SCAN+rVV10 in VASP. The learned potential PET-MAD ranked its faces and endings, and with D3 chose the arrangement, and but for magnetic metals and some other magnets set the film's thinning and inner displacements and each slab's far face, which DFT holds as they are. r²SCAN+rVV10 in our DFT code (PAW, 480 eV, dipole correction) relaxed up to 6 Å on each side of the interface, and the same atoms of each slab alone, for up to three pairs of endings. The values are those of the pair with the highest work of separation less the cost of its two cuts, which is the potential's less what the bare slabs gain in DFT. Band edges are those of the unstrained bulk crystals in HSE06, plus any spin–orbit shift from r²SCAN in VASP, lined up by the atoms' potentials in each slab's middle, and followed to the interface along any field there.", "check_against_measurements": {"summary": "The valence offsets were compared with published measurements on 103 pairs, whatever face was measured, and the conduction offsets on 40, many of them derived from measured gaps. They were 0.91 and 0.93 eV off (root mean square). Half of the valence offsets were within 0.38 eV, but 19 missed by over 1 eV, and the worst by 3.9 eV. Sorted afterwards, those with a face that is said to be made neutral by a partly filled plane, or with a warning of a field, did no better than predicting no change, and those with a gap of over 6 eV were about 1.2 eV off. The work and the dipole are unchecked. About a fifth of the library was added after this comparison: most of its magnets, ordered alloys and semimetals, every crystal of over 24 atoms, and those with Pr, Nd or a noble gas.", "properties": {"valence offset": {"bar": "missed, with a mean error in a change of 0.92 eV, against a bar of 0.35 and 1.76 for predicting no change", "least_change_taken_as_resolved": "0.95 eV"}, "conduction offset": {"bar": "missed, with a mean error in a change of 0.70 eV, against a bar of 0.35 and 1.42 for predicting no change", "least_change_taken_as_resolved": "0.95 eV"}}}, "known_limit": "Our DFT code often warns that a k-mesh, which is shifted off Γ, lacks the crystal's symmetry. For 107 bulk crystals with that warning, the HSE06 gaps were within 0.1 eV of VASP's. Its effect on the slabs is untested.", "warnings": ["Nothing tests how far the two crystals would react in time, or whether this interface could be grown. Other faces, endings or oxygen contents can give very different values."], "substrate": {"formula": "YOF", "space_group": "R-3m", "lattice_lengths_A": [3.786, 3.786, 18.832], "face": "(0001)", "cells_in_the_ending": 1, "outer_planes_before_relaxing": "F, Y at 1.0 Å, O at 1.6 Å", "on_the_relaxed_bare_face": "each element's outermost atom lies at a depth of 0.0 Å for F, 1.1 Å for Y and 1.6 Å for O", "hse06_gap_eV": 6.66, "r2scan_rvv10_gap_without_spin_orbit_coupling_eV": 5.47, "spin_orbit_coupling_included": true, "bare_ionisation_energy_eV": 7.53, "bare_electron_affinity_eV": 0.87}, "film": {"formula": "SiS2", "space_group": "Ibam", "lattice_lengths_A": [5.58, 9.494, 5.525], "face": "(100)", "cells_in_the_ending": 1, "outer_planes_before_relaxing": "S₂, Si₂ at 1.2 Å, S₂ at 2.3 Å, S₂ at 2.8 Å", "on_the_relaxed_bare_face": "each element's outermost atom lies at a depth of 0.0 Å for S and 1.2 Å for Si", "note": "The lattice lengths are the unstrained crystal's, and the bare levels the strained film's.", "hse06_gap_eV": 3.88, "r2scan_rvv10_gap_without_spin_orbit_coupling_eV": 3.13, "spin_orbit_coupling_included": false, "bare_ionisation_energy_eV": 6.92, "bare_electron_affinity_eV": 3.05}, "fit": "2 cells of SiS₂(100) on 9 of YOF(0001), with [011] along [1-210], in 111.7 Å² and 246 atoms; the film is strained by +3.6% and +2.8% in the plane and −3.1% along its normal", "values": {"valence_offset_eV": 0.5, "conduction_offset_eV": -2.28, "work_of_separation_J_per_m2": 0.12, "shortest_distance_across_A": 2.98, "interface_dipole_eV": -0.1, "alignment": "straddling (type I), with the lower conduction edge in SiS₂ and the higher valence edge in SiS₂"}, "standard_errors": {}, "definitions": {"valence_offset_eV": "The film's valence edge less the substrate's.", "conduction_offset_eV": "The film's conduction edge less the substrate's.", "work_of_separation_J_per_m2": "The energy to part the interface into two relaxed slabs, with the film still strained.", "shortest_distance_across_A": "The shortest distance between an atom of the substrate and one of the film.", "interface_dipole_eV": "How far joining raises the film's levels against the substrate's, from where a common vacuum level puts them."}, "search": ["the learned potential PET-MAD, with D3's dispersion, relaxed 32 placings, and has a work of separation of 0.16 J/m² for this one", "YOF ends, before relaxing and in one cell of its face, in F, Y at 1.0 Å, O at 1.6 Å", "SiS₂ ends, before relaxing and in one cell of its face, in S₂, Si₂ at 1.2 Å, S₂ at 2.3 Å, S₂ at 2.8 Å"], "other_endings": [], "bonding": "shortest distance across 2.98 Å (S–F, the film's atom first); contacts within 1.17 times their covalent radii and 0.7 Å of both atoms' shortest: none", "structure": {"cell_A": [[11.358, 0.0, 0.0], [-5.679, 9.836, 0.0], [0.0, 0.0, 51.84]], "symbols": "F Y O O Y F F Y O O Y F F Y O O Y F F Y O O Y F F Y O O Y F F Y O O Y F F Y O O Y F F Y O O Y F F Y O O Y F F Y O O Y F F Y O O Y F F Y O O Y F F Y O O Y F F Y O O Y F F Y O O Y F F Y O O Y F F Y O O Y F F Y O O Y F F Y O O Y F F Y O O Y F F Y O O Y F F Y O O Y F F Y O O Y F F Y O O Y F F Y O O Y F F Y O O Y F F Y O O Y F S S Si Si S S S S Si Si S S S S Si Si S S S S Si Si S S S S Si Si S S S S Si Si S S S S Si Si S S S S Si Si S S S S Si Si S S S S Si Si S S S S Si Si S S S S Si Si S S S S Si Si S S S S Si Si S S", "substrate_atoms": 162, "positions_from_the_learned_potential_A": [[1.9, 1.1, 6.53], [0.0, 2.19, 7.59], [0.0, 0.0, 8.16], [0.0, 2.19, 9.85], [9.46, 3.28, 10.41], [1.89, 1.09, 11.47], [1.89, 3.28, 12.83], [1.89, 1.09, 13.87], [0.0, 2.19, 14.43], [1.89, 1.09, 16.15], [0.0, 2.19, 16.7], [0.0, 0.0, 17.75], [0.0, 2.18, 19.14], [-1.89, 3.28, 20.18], [1.89, 1.09, 20.76], [1.89, 3.28, 22.45], [1.9, 1.09, 23.01], [0.01, 2.18, 24.11], [0.0, 4.38, 6.53], [-1.89, 5.46, 7.59], [-1.89, 3.28, 8.16], [-1.89, 5.47, 9.85], [7.57, 6.56, 10.41], [0.0, 4.37, 11.47], [-0.0, 6.56, 12.83], [0.0, 4.37, 13.87], [-1.89, 5.46, 14.43], [-0.0, 4.37, 16.15], [-1.89, 5.46, 16.7], [-1.89, 3.28, 17.75], [-1.89, 5.46, 19.14], [7.57, 6.56, 20.18], [0.0, 4.37, 20.75], [-0.01, 6.55, 22.42], [-0.0, 4.37, 23.01], [-1.89, 5.47, 24.09], [-1.89, 7.65, 6.53], [-3.79, 8.74, 7.59], [-3.78, 6.56, 8.16], [-3.79, 8.74, 9.85], [11.36, 0.0, 10.41], [-1.89, 7.65, 11.47], [-1.89, 9.84, 12.83], [-1.89, 7.65, 13.87], [-3.79, 8.74, 14.43], [-1.89, 7.65, 16.15], [-3.79, 8.74, 16.7], [-3.79, 6.56, 17.75], [-3.79, 8.75, 19.14], [0.0, 0.0, 20.19], [-1.9, 7.65, 20.74], [-1.89, 9.83, 22.43], [-1.89, 7.65, 22.99], [-3.77, 8.71, 24.04], [5.68, 1.1, 6.53], [3.79, 2.19, 7.59], [3.79, 0.0, 8.16], [3.79, 2.19, 9.85], [1.89, 3.28, 10.41], [5.68, 1.09, 11.47], [5.68, 3.28, 12.83], [5.68, 1.09, 13.87], [3.79, 2.19, 14.43], [5.68, 1.09, 16.15], [3.79, 2.19, 16.7], [3.79, 0.0, 17.75], [3.78, 2.19, 19.14], [1.89, 3.28, 20.19], [5.68, 1.09, 20.74], [5.69, 3.28, 22.43], [5.68, 1.09, 22.99], [3.82, 2.18, 24.04], [3.79, 4.38, 6.53], [1.89, 5.46, 7.59], [1.89, 3.28, 8.16], [1.89, 5.47, 9.85], [-0.0, 6.56, 10.41], [3.79, 4.37, 11.47], [3.79, 6.56, 12.83], [3.79, 4.37, 13.87], [1.89, 5.46, 14.43], [3.79, 4.37, 16.15], [1.89, 5.46, 16.7], [1.89, 3.28, 17.75], [1.89, 5.46, 19.14], [-0.0, 6.56, 20.18], [3.78, 4.37, 20.75], [3.77, 6.56, 22.42], [3.78, 4.37, 23.0], [1.88, 5.5, 24.06], [1.9, 7.65, 6.53], [0.0, 8.74, 7.59], [0.0, 6.56, 8.16], [0.0, 8.74, 9.85], [3.79, 0.0, 10.41], [1.89, 7.65, 11.47], [1.89, 9.84, 12.83], [1.89, 7.65, 13.87], [0.0, 8.74, 14.43], [1.89, 7.65, 16.15], [0.0, 8.74, 16.7], [0.0, 6.56, 17.75], [-0.0, 8.75, 19.14], [3.78, 0.0, 20.18], [1.89, 7.65, 20.74], [7.57, 0.01, 22.42], [1.88, 7.65, 22.99], [0.0, 8.74, 24.07], [9.47, 1.1, 6.53], [7.57, 2.19, 7.59], [7.57, 0.0, 8.16], [7.57, 2.19, 9.85], [5.68, 3.28, 10.41], [9.47, 1.09, 11.47], [9.47, 3.28, 12.83], [9.47, 1.09, 13.87], [7.57, 2.19, 14.43], [9.47, 1.09, 16.15], [7.57, 2.19, 16.7], [7.57, 0.0, 17.75], [7.57, 2.19, 19.14], [5.68, 3.28, 20.18], [9.47, 1.09, 20.75], [-1.89, 3.28, 22.44], [9.46, 1.09, 23.01], [7.57, 2.18, 24.09], [7.57, 4.38, 6.53], [5.68, 5.46, 7.59], [5.68, 3.28, 8.16], [5.68, 5.47, 9.85], [3.79, 6.56, 10.41], [7.57, 4.37, 11.47], [7.57, 6.56, 12.83], [7.57, 4.37, 13.87], [5.68, 5.46, 14.43], [7.57, 4.37, 16.15], [5.68, 5.46, 16.7], [5.68, 3.28, 17.75], [5.68, 5.47, 19.14], [3.78, 6.56, 20.18], [7.58, 4.37, 20.75], [7.57, 6.55, 22.43], [7.57, 4.37, 23.0], [5.65, 5.48, 24.0], [5.68, 7.65, 6.53], [3.79, 8.74, 7.59], [3.79, 6.56, 8.16], [3.79, 8.74, 9.85], [7.57, 0.0, 10.41], [5.68, 7.65, 11.47], [5.68, 9.84, 12.83], [5.68, 7.65, 13.87], [3.79, 8.74, 14.43], [5.68, 7.65, 16.15], [3.79, 8.74, 16.7], [3.79, 6.56, 17.75], [3.79, 8.75, 19.14], [7.57, 0.0, 20.18], [5.68, 7.65, 20.75], [-0.0, 0.0, 22.45], [5.67, 7.65, 23.0], [3.75, 8.74, 24.06], [1.65, 1.85, 45.31], [-3.49, 8.1, 45.29], [6.17, 7.44, 44.16], [4.75, 4.98, 44.16], [6.45, 5.64, 43.02], [3.04, 4.33, 43.03], [-1.18, 6.77, 42.54], [-0.66, 3.19, 42.53], [9.02, 2.52, 41.38], [-0.92, 4.98, 41.38], [0.77, 5.65, 40.23], [8.75, 4.32, 40.24], [1.64, 1.87, 39.78], [-3.48, 8.11, 39.79], [6.18, 7.45, 38.65], [4.76, 4.99, 38.65], [6.46, 5.65, 37.52], [3.06, 4.33, 37.52], [-1.2, 6.79, 37.08], [-0.64, 3.19, 37.08], [9.02, 2.53, 35.95], [-0.92, 4.99, 35.95], [0.78, 5.65, 34.81], [8.74, 4.33, 34.81], [1.64, 1.87, 34.38], [-3.48, 8.11, 34.38], [6.18, 7.45, 33.25], [4.76, 4.99, 33.25], [6.46, 5.65, 32.11], [3.06, 4.33, 32.11], [-1.34, 6.5, 31.66], [-0.8, 2.91, 31.69], [8.88, 2.24, 30.53], [-1.06, 4.69, 30.54], [0.62, 5.36, 29.39], [8.64, 4.01, 29.36], [1.27, 1.48, 28.79], [-3.76, 7.75, 28.93], [5.91, 6.99, 27.83], [4.49, 4.53, 27.83], [6.3, 5.12, 26.87], [5.59, 8.72, 26.61], [4.49, 6.77, 45.31], [5.02, 3.18, 45.29], [3.33, 2.52, 44.16], [1.91, 0.06, 44.16], [3.61, 0.72, 43.02], [5.88, 9.25, 43.03], [7.34, 1.85, 42.54], [2.18, 8.11, 42.53], [0.5, 7.44, 41.38], [7.6, 0.06, 41.38], [9.29, 0.73, 40.23], [0.23, 9.24, 40.24], [4.48, 6.79, 39.78], [5.04, 3.19, 39.79], [3.34, 2.53, 38.65], [1.92, 0.07, 38.65], [3.62, 0.73, 37.52], [5.9, 9.25, 37.52], [7.32, 1.87, 37.08], [2.2, 8.11, 37.08], [0.5, 7.45, 35.95], [7.6, 0.07, 35.95], [9.3, 0.73, 34.81], [0.23, 9.25, 34.81], [4.48, 6.79, 34.38], [5.04, 3.19, 34.38], [3.34, 2.53, 33.25], [1.92, 0.07, 33.25], [3.62, 0.73, 32.11], [5.9, 9.25, 32.11], [7.17, 1.6, 31.64], [2.02, 7.85, 31.68], [0.35, 7.16, 30.52], [1.75, 9.63, 30.52], [9.13, 0.44, 29.38], [0.09, 8.94, 29.35], [4.17, 6.36, 28.92], [4.67, 2.7, 28.93], [3.01, 2.12, 27.71], [-4.1, 9.48, 27.71], [3.24, 0.34, 26.54], [2.83, 3.94, 26.61]], "relaxed_positions_A": [[1.9, 1.1, 6.53], [0.0, 2.19, 7.59], [0.0, 0.0, 8.16], [0.0, 2.19, 9.85], [9.46, 3.28, 10.41], [1.89, 1.09, 11.47], [1.89, 3.28, 12.83], [1.89, 1.09, 13.87], [0.0, 2.19, 14.43], [1.89, 1.09, 16.15], [0.0, 2.19, 16.7], [0.0, 0.0, 17.75], [0.0, 2.18, 19.12], [-1.89, 3.28, 20.17], [1.89, 1.09, 20.74], [1.89, 3.28, 22.43], [1.9, 1.09, 22.99], [0.01, 2.18, 24.08], [0.0, 4.38, 6.53], [-1.89, 5.46, 7.59], [-1.89, 3.28, 8.16], [-1.89, 5.47, 9.85], [7.57, 6.56, 10.41], [0.0, 4.37, 11.47], [0.0, 6.56, 12.83], [0.0, 4.37, 13.87], [-1.89, 5.46, 14.43], [0.0, 4.37, 16.15], [-1.89, 5.46, 16.7], [-1.89, 3.28, 17.75], [-1.89, 5.46, 19.12], [7.57, 6.56, 20.16], [0.0, 4.37, 20.73], [-0.01, 6.55, 22.41], [-0.0, 4.37, 22.99], [-1.9, 5.47, 24.05], [-1.89, 7.65, 6.53], [-3.79, 8.74, 7.59], [-3.78, 6.56, 8.16], [-3.79, 8.74, 9.85], [11.36, 0.0, 10.41], [-1.89, 7.65, 11.47], [-1.89, 9.84, 12.83], [-1.89, 7.65, 13.87], [-3.79, 8.74, 14.43], [-1.89, 7.65, 16.15], [-3.79, 8.74, 16.7], [-3.79, 6.56, 17.75], [-3.79, 8.75, 19.12], [0.0, 0.0, 20.17], [-1.9, 7.65, 20.72], [-1.89, 9.83, 22.41], [-1.89, 7.65, 22.97], [-3.77, 8.72, 24.02], [5.68, 1.1, 6.53], [3.79, 2.19, 7.59], [3.79, 0.0, 8.16], [3.79, 2.19, 9.85], [1.89, 3.28, 10.41], [5.68, 1.09, 11.47], [5.68, 3.28, 12.83], [5.68, 1.09, 13.87], [3.79, 2.19, 14.43], [5.68, 1.09, 16.15], [3.79, 2.19, 16.7], [3.79, 0.0, 17.75], [3.78, 2.19, 19.12], [1.89, 3.28, 20.17], [5.68, 1.09, 20.72], [5.68, 3.28, 22.41], [5.68, 1.09, 22.97], [3.82, 2.18, 24.02], [3.79, 4.38, 6.53], [1.89, 5.46, 7.59], [1.89, 3.28, 8.16], [1.89, 5.47, 9.85], [-0.0, 6.56, 10.41], [3.79, 4.37, 11.47], [3.79, 6.56, 12.83], [3.79, 4.37, 13.87], [1.89, 5.46, 14.43], [3.79, 4.37, 16.15], [1.89, 5.46, 16.7], [1.89, 3.28, 17.75], [1.89, 5.46, 19.12], [-0.0, 6.56, 20.16], [3.78, 4.37, 20.73], [3.77, 6.56, 22.4], [3.78, 4.37, 22.98], [1.88, 5.49, 24.03], [1.9, 7.65, 6.53], [0.0, 8.74, 7.59], [0.0, 6.56, 8.16], [0.0, 8.74, 9.85], [3.79, 0.0, 10.41], [1.89, 7.65, 11.47], [1.89, 9.84, 12.83], [1.89, 7.65, 13.87], [0.0, 8.74, 14.43], [1.89, 7.65, 16.15], [0.0, 8.74, 16.7], [0.0, 6.56, 17.75], [-0.0, 8.74, 19.11], [3.78, 0.0, 20.16], [1.89, 7.65, 20.72], [7.57, 0.01, 22.41], [1.88, 7.65, 22.97], [0.0, 8.74, 24.04], [9.47, 1.1, 6.53], [7.57, 2.19, 7.59], [7.57, 0.0, 8.16], [7.57, 2.19, 9.85], [5.68, 3.28, 10.41], [9.47, 1.09, 11.47], [9.47, 3.28, 12.83], [9.47, 1.09, 13.87], [7.57, 2.19, 14.43], [9.47, 1.09, 16.15], [7.57, 2.19, 16.7], [7.57, 0.0, 17.75], [7.57, 2.19, 19.12], [5.68, 3.28, 20.16], [9.47, 1.09, 20.73], [-1.89, 3.28, 22.42], [9.46, 1.09, 22.99], [7.57, 2.19, 24.05], [7.57, 4.38, 6.53], [5.68, 5.46, 7.59], [5.68, 3.28, 8.16], [5.68, 5.47, 9.85], [3.79, 6.56, 10.41], [7.57, 4.37, 11.47], [7.57, 6.56, 12.83], [7.57, 4.37, 13.87], [5.68, 5.46, 14.43], [7.57, 4.37, 16.15], [5.68, 5.46, 16.7], [5.68, 3.28, 17.75], [5.68, 5.47, 19.12], [3.78, 6.56, 20.16], [7.58, 4.37, 20.73], [7.57, 6.55, 22.41], [7.57, 4.37, 22.98], [5.65, 5.48, 23.98], [5.68, 7.65, 6.53], [3.79, 8.74, 7.59], [3.79, 6.56, 8.16], [3.79, 8.74, 9.85], [7.57, 0.0, 10.41], [5.68, 7.65, 11.47], [5.68, 9.84, 12.83], [5.68, 7.65, 13.87], [3.79, 8.74, 14.43], [5.68, 7.65, 16.15], [3.79, 8.74, 16.7], [3.79, 6.56, 17.75], [3.79, 8.75, 19.12], [7.57, 0.0, 20.16], [5.68, 7.65, 20.73], [-0.0, 0.0, 22.43], [5.67, 7.65, 22.98], [3.76, 8.74, 24.03], [1.6, 1.77, 45.28], [-3.55, 8.02, 45.26], [6.12, 7.36, 44.13], [4.7, 4.9, 44.13], [6.4, 5.56, 42.99], [2.99, 4.25, 43.0], [-1.23, 6.68, 42.51], [-0.71, 3.11, 42.5], [8.97, 2.44, 41.35], [-0.97, 4.9, 41.35], [0.72, 5.57, 40.2], [8.7, 4.24, 40.21], [1.59, 1.79, 39.75], [-3.53, 8.03, 39.76], [6.13, 7.37, 38.62], [4.71, 4.91, 38.62], [6.4, 5.57, 37.49], [3.01, 4.25, 37.49], [-1.25, 6.71, 37.05], [-0.69, 3.11, 37.05], [8.97, 2.45, 35.92], [-0.97, 4.91, 35.92], [0.73, 5.57, 34.78], [8.69, 4.25, 34.78], [1.59, 1.79, 34.35], [-3.53, 8.03, 34.35], [6.13, 7.37, 33.22], [4.71, 4.91, 33.22], [6.4, 5.57, 32.08], [3.01, 4.25, 32.08], [-1.34, 6.5, 31.66], [-0.8, 2.91, 31.68], [8.88, 2.24, 30.52], [-1.06, 4.7, 30.53], [0.62, 5.36, 29.38], [8.64, 4.02, 29.36], [1.27, 1.48, 28.8], [-3.75, 7.75, 28.94], [5.92, 6.99, 27.85], [4.5, 4.54, 27.85], [6.3, 5.13, 26.87], [5.6, 8.72, 26.62], [4.44, 6.69, 45.28], [4.97, 3.1, 45.26], [3.28, 2.44, 44.13], [1.86, -0.02, 44.13], [3.56, 0.64, 42.99], [5.83, 9.17, 43.0], [7.29, 1.77, 42.51], [2.13, 8.03, 42.5], [0.45, 7.36, 41.35], [7.55, -0.02, 41.35], [9.23, 0.65, 40.2], [0.18, 9.15, 40.21], [4.43, 6.71, 39.75], [4.98, 3.11, 39.76], [3.29, 2.45, 38.62], [1.87, -0.01, 38.62], [3.56, 0.65, 37.49], [5.85, 9.17, 37.49], [7.27, 1.79, 37.05], [2.15, 8.03, 37.05], [0.45, 7.37, 35.92], [7.55, -0.01, 35.92], [9.24, 0.65, 34.78], [0.17, 9.17, 34.78], [4.43, 6.71, 34.35], [4.98, 3.11, 34.35], [3.29, 2.45, 33.22], [1.87, -0.01, 33.22], [3.56, 0.65, 32.08], [5.85, 9.17, 32.08], [7.17, 1.59, 31.65], [2.02, 7.85, 31.68], [0.35, 7.16, 30.52], [1.76, 9.63, 30.51], [9.12, 0.45, 29.37], [0.09, 8.94, 29.35], [4.18, 6.36, 28.94], [4.69, 2.7, 28.94], [3.02, 2.12, 27.72], [-4.09, 9.49, 27.72], [3.25, 0.34, 26.54], [2.84, 3.95, 26.62]], "largest_force_eV_per_A": 0.02}, "run_times": ["structure search with the learned potential PET-MAD and D3 (246 atoms): 666 s on 16 vCPUs (AMD EPYC).", "r²SCAN+rVV10 potentials and edges of a bulk crystal in our DFT code, 2 runs (6 atoms): 4 to 11 s each on 16 vCPUs (AMD EPYC).", "HSE06 band edges of a bulk crystal in our DFT code, 2 runs (6 atoms): 7 to 9 s each on 16 vCPUs (AMD EPYC).", "r²SCAN+rVV10 relaxation of a slab in our DFT code, 3 runs (84 to 246 atoms): 65 to 473 s each on 16 vCPUs (Intel Xeon).", "r²SCAN+rVV10 single point of a slab in our DFT code, 3 runs (84 to 246 atoms): 43 to 242 s each on 16 vCPUs (Intel Xeon)."]}